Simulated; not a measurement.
{"material": "Pmmn TaNi₃(001) on P3₁21 Se(10-10)", "family": "metals on semiconductors and insulators", "design": {"substrate": "Se", "film": "TaNi3", "fit": 1}, "method": "One abrupt interface between two stoichiometric slabs in vacuum, at 0 K, with the film strained to the substrate. Each crystal was relaxed beforehand in r²SCAN+rVV10 in VASP. The learned potential PET-MAD ranked its faces and endings, and with D3 chose the arrangement, and but for a ferromagnet set the film's thinning and inner displacements and each slab's far face, which DFT holds as they are. r²SCAN+rVV10 in our DFT code (PAW, 480 eV, dipole correction) relaxed up to 6 Å on each side of the interface, and the same atoms of each slab alone, for up to three pairs of endings. The values are those of the pair with the highest work of separation less what its two cuts cost in the potential. Band edges are those of the unstrained bulk crystals in HSE06, plus any spin–orbit shift from r²SCAN in VASP, lined up by the atoms' potentials in each slab's middle, and followed to the interface along any field there.", "check_against_measurements": {"summary": "The barriers were compared with published measurements on 249 pairs, whatever face was measured and with a pair's two barriers related by its measured gap, and were 0.45 eV off for electrons and 0.53 for holes (root mean square), with the largest misses on wide gaps. Their differences between two substrates under one metal beat predicting none, though for electrons only narrowly without the gaps of over 5 eV, but those between two metals on one substrate didn't: they were 0.44 eV off against 0.38, though 70% of those measured at 0.2 eV or more had the right sign. The works were compared with those of 62 pairs, mostly from liquid drops on ceramics or glass and then raised by 28% (the median by which the solid metals' calculated surface energies exceed their liquids' measured surface tensions), and were 0.76 J/m² too high on average, most of all on nitrides, SiC and diamond, and their differences were worse than predicting none (1.04 against 0.54 J/m²). The dipole is unchecked. Where two metals' barriers were calculated to differ by 0.65 eV or more, the measured difference was typically a third of that, so a ranking of metals is the calculation's, and may not hold in real contacts. The 25 electron barriers that were calculated at 0.6 eV or less, with 1.5 eV or more for holes, were 0.5 eV too low on average. About a fifth of the library was added after this comparison: most of its magnets, ordered alloys and semimetals, every crystal of over 24 atoms, and those with Pr, Nd or a noble gas. Eleven electron barriers with those metals, seven of them Cr's, were then 0.77 eV off, or 0.43 without Cr on BN, which was 2.2 eV too low. Three more were stopped unfinished.", "properties": {"electron barrier": {"bar": "missed, with an error in a change of substrate of 0.63 eV, against a bar of 0.40 and 1.31 for predicting no change", "least_change_taken_as_resolved": "0.65 eV"}, "hole barrier": {"bar": "missed, with an error in a change of substrate of 0.80 eV, against a bar of 0.40 and 1.71 for predicting no change", "least_change_taken_as_resolved": "0.8 eV"}}, "failed": {"a barrier's change between two metals on one substrate": "an error of 0.44 eV, against a bar of 0.40 and 0.38 for predicting no change", "work of separation": "an error in a change of 1.04 J/m², against a bar of 0.45 and 0.54 for predicting no change"}}, "warnings": ["Nothing tests whether the two crystals would react, or whether this interface could be grown. Other faces, endings or oxygen contents can give very different values."], "caution": "Some of these results are doubtful; see the notes after them.", "substrate": {"formula": "Se", "space_group": "P3_121", "lattice_lengths_A": [4.312, 4.312, 5.031], "face": "(10-10)", "cells_in_the_ending": 1, "outer_planes_before_relaxing": "Se, Se at 0.9 Å, Se at 1.7 Å", "hse06_gap_eV": 1.57, "spin_orbit_coupling_included": true, "bare_ionisation_energy_eV": 5.42, "bare_electron_affinity_eV": 3.85}, "film": {"formula": "TaNi3", "space_group": "Pmmn", "lattice_lengths_A": [4.198, 5.043, 4.493], "face": "(001)", "cells_in_the_ending": 1, "outer_planes_before_relaxing": "Ni₂, TaNi at 0.8 Å, TaNi at 2.3 Å", "bare_work_function_eV": 4.92}, "fit": "1 cell of TaNi₃(001) on 1 of Se(10-10), with [100] along [1-210], in 21.7 Å² and 42 atoms; the film is strained by +2.7% and −0.2% in the plane and −0.8% along its normal", "values": {"electron_barrier_eV": 1.11, "hole_barrier_eV": 0.47, "work_of_separation_J_per_m2": 3.02, "shortest_distance_across_A": 2.27, "interface_dipole_eV": -0.03}, "standard_errors": {}, "definitions": {"electron_barrier_eV": "The substrate's conduction edge less the Fermi level.", "hole_barrier_eV": "The Fermi level less the substrate's valence edge.", "work_of_separation_J_per_m2": "The energy to part the interface into two relaxed slabs, with the film still strained.", "shortest_distance_across_A": "The shortest distance between an atom of the substrate and one of the film.", "interface_dipole_eV": "How far joining raises the film's levels against the substrate's, from where a common vacuum level puts them."}, "search": ["the learned potential PET-MAD, with D3's dispersion, relaxed 32 placings, and has a work of separation of 3.06 J/m² for this one", "Se ends, before relaxing and in one cell of its face, in Se, Se at 0.9 Å, Se at 1.7 Å", "TaNi₃ ends, before relaxing and in one cell of its face, in Ni₂, TaNi at 0.8 Å, TaNi at 2.3 Å"], "other_endings": [], "bonding": "shortest distance across 2.27 Å (Ni–Se, the film's atom first); contacts within 1.17 times their covalent radii and 0.7 Å of both atoms' shortest: Ni–Se 23.0 per nm² at 2.27–2.31 Å, Ta–Se 4.6 per nm² at 2.58 Å", "structure": {"cell_A": [[4.312, 0.0, 0.0], [0.0, 5.031, 0.0], [0.0, 0.0, 48.0]], "symbols": "Se Se Se Se Se Se Se Se Se Se Se Se Se Se Se Se Se Se Ni Ni Ni Ta Ta Ni Ni Ni Ni Ni Ni Ta Ta Ni Ni Ni Ni Ni Ni Ta Ta Ni Ni Ni", "substrate_atoms": 18, "positions_from_the_learned_potential_A": [[2.6, 4.93, 7.14], [1.18, 1.6, 7.92], [2.62, 3.26, 8.84], [0.46, 5.02, 11.02], [3.33, 1.68, 11.87], [0.49, 3.35, 12.72], [2.65, 0.0, 14.75], [1.17, 1.68, 15.6], [2.65, 3.35, 16.45], [0.49, 0.0, 18.49], [3.33, 1.68, 19.34], [0.49, 3.35, 20.19], [2.65, 0.0, 22.22], [1.25, 1.77, 23.12], [3.36, 4.04, 24.16], [0.41, 0.82, 25.04], [2.84, 0.79, 27.67], [0.92, 3.3, 27.43], [2.07, 4.54, 40.86], [2.07, 2.06, 40.86], [4.23, 3.3, 40.22], [4.23, 0.78, 40.08], [2.07, 3.3, 38.75], [2.07, 0.78, 38.6], [4.23, 4.56, 37.91], [4.23, 2.04, 37.91], [2.07, 4.56, 36.48], [2.07, 2.04, 36.48], [4.23, 3.3, 35.77], [4.23, 0.78, 35.65], [2.07, 3.3, 34.3], [2.07, 0.78, 34.18], [4.23, 4.54, 33.47], [4.23, 2.06, 33.47], [2.08, 4.55, 32.03], [2.08, 2.05, 32.03], [4.23, 3.3, 31.28], [4.25, 0.79, 31.29], [2.02, 3.3, 29.78], [2.1, 0.79, 29.83], [4.13, 4.55, 29.06], [4.12, 2.06, 29.06]], "relaxed_positions_A": [[2.6, 4.93, 7.14], [1.18, 1.6, 7.92], [2.62, 3.26, 8.84], [0.46, 5.02, 11.02], [3.33, 1.68, 11.87], [0.49, 3.35, 12.72], [2.65, 0.0, 14.75], [1.17, 1.68, 15.6], [2.65, 3.35, 16.45], [0.49, 0.0, 18.49], [3.33, 1.68, 19.34], [0.49, 3.35, 20.19], [2.65, 0.0, 22.22], [1.23, 1.78, 23.09], [3.35, 4.02, 24.15], [0.42, 0.81, 25.01], [2.83, 0.81, 27.69], [0.91, 3.32, 27.51], [2.09, 4.56, 40.91], [2.09, 2.08, 40.91], [4.25, 3.32, 40.27], [4.25, 0.8, 40.13], [2.09, 3.32, 38.8], [2.09, 0.8, 38.64], [4.25, 4.58, 37.96], [4.25, 2.06, 37.96], [2.09, 4.58, 36.53], [2.09, 2.06, 36.53], [4.25, 3.32, 35.82], [4.25, 0.8, 35.7], [2.09, 3.32, 34.35], [2.09, 0.8, 34.23], [4.25, 4.56, 33.51], [4.25, 2.08, 33.51], [2.08, 4.57, 32.08], [2.08, 2.06, 32.08], [4.22, 3.32, 31.33], [4.26, 0.81, 31.33], [2.0, 3.32, 29.85], [2.11, 0.81, 29.84], [4.1, 4.57, 29.1], [4.1, 2.07, 29.1]], "largest_force_eV_per_A": 0.013}, "notes_on_the_results": {"known_limit": "The crystals have begun to react or mix, which the values include, where atoms have lost at least half of their shortest bonds to their own crystal and are bonded to the other: 2 Se of Se (from Se to Ni). Against measurements of liquid metals on crystals with a gap, this method's works of separation did worse than predicting no change. They are those of ideal, clean faces, and can be many times the measured ones, above all on diamond, SiC and nitrides.", "warnings": ["The interface has rearranged, moving an atom of Se in Se by 1.3 Å. The work includes that, and another search could end elsewhere."]}, "run_times": ["structure search with the learned potential PET-MAD and D3 (42 atoms): 127 s on 16 vCPUs (AMD EPYC).", "r²SCAN+rVV10 potentials and edges of a bulk crystal in our DFT code (3 atoms): 14 s on 16 vCPUs (Intel Xeon).", "HSE06 band edges of a bulk crystal in our DFT code (3 atoms): 12 s on 16 vCPUs (AMD EPYC).", "r²SCAN+rVV10 relaxation of a slab in our DFT code, 3 runs (18 to 42 atoms): 49 to 94 s each on 16 vCPUs (AMD EPYC, Intel Xeon).", "r²SCAN+rVV10 single point of a slab in our DFT code, 3 runs (18 to 42 atoms): 20 to 70 s each on 16 vCPUs (AMD EPYC)."]}